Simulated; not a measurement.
{"formula": "Ca6Ir5Al7", "space_group": "P6_3/mcm", "property": "plasma frequency and Fermi velocity", "method": {"name": "r²SCAN", "program": "The DFT code and BoltzTraP2 26.3.1", "known_error": "In our tests on 28 metals, its plasma frequencies missed the measured ones by 13% in the median and were mostly too high, most of all in the magnets Fe and FeSn, at 1.7 and 2.6 times the measured."}, "notes": ["BoltzTraP2 interpolated the bands from 1200 irreducible k-points. The sums over the Fermi surface are at 300 K, without spin–orbit coupling. The plasma frequency is Drude's, unscreened. All electrons are taken to have one mean free path λ, which isn't calculated. Correlations that make electrons heavier are left out."], "caution": "The crystal's structure or ground state is in some doubt; see the notes after the results.", "structure": {"cell": {"a": 9.485, "c": 8.593}, "sites": [["Ca", "12k", 0.3282, 0, 0.0559], ["Ir", "4d", "1/3", "2/3", 0], ["Ir", "6g", 0.8235, 0, 0.25], ["Al", "2b", 0, 0, 0], ["Al", "12j", 0.1783, 0.6848, 0.25]], "relaxed_in": "r²SCAN", "starting_structure": "a guess, made by putting other elements into another crystal's structure, and relaxing or resizing it with learned potentials"}, "values": {"plasma_frequency_eV": 2.13, "rms_fermi_velocity_1e5_m_per_s": 2.06, "resistivity_times_mean_free_path_1e-16_ohm_m2": 25.0, "lowest_plasma_frequency_eV": 2.12, "highest_plasma_frequency_eV": 2.14, "resistivity_times_mean_free_path_along_best_axis_1e-16_ohm_m2": 24.6, "resistivity_times_mean_free_path_along_worst_axis_1e-16_ohm_m2": 25.7}, "ground_state": {"method": "r²SCAN", "program": "dft", "energy_above_hull_meV_per_atom": 13, "magnetic_order": "none"}, "notes_on_the_results": {"notes": ["The plasma frequency is 2.12 eV in the ab plane and 2.14 along c, with a root mean square of 2.13. On their own k-mesh, these sums have 0.76 states per eV and atom at the Fermi level.", "The resistivity times λ is 24.6 × 10⁻¹⁶ Ω m² in the ab plane and 25.7 along c, with a harmonic mean of 25.0.", "The remaining notes are on the crystal's structure and ground state.", "Spin–orbit coupling takes the ground state's density of states at the Fermi level from 0.73 to 0.57 per eV per atom. So large a change may come from a sharp peak, and is then unreliable."]}, "run_times": {"this_property": ["r²SCAN single point with band energies, 13 runs (36 atoms, 5×5×5 k-mesh): from 22 s (bands at 40 k-points) to 2.3 min (bands at 320 k-points) on 16 vCPUs, summing to 16 min.", "BoltzTraP2, band interpolation and Boltzmann transport, 6 runs (36 atoms): from 3 s (12 bands, 20 irreducible k-points) to 23 s (13 bands, 1,200 irreducible k-points) on 4 vCPUs (AMD EPYC), summing to 46 s.", "Together these used 4.4 vCPU-hours."]}}